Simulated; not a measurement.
{"reaction": "Ta((CH3)3CN)(N(CH3)2)3 + HI → Ta((CH3)3CN)(N(CH3)2)2I + HN(CH3)2", "what": "Protolysis in the gas: the I of HI takes the place of N(CH3)2 on Ta, and that leaves with its H.", "abbreviations": {"(CH3)3CN": "tert-butylimido, bound by N"}, "about": "One reaction of two uncharged molecules in the gas. The first is a precursor for atomic layer or chemical vapour deposition, a fragment of one or the product of its earlier exchanges, and the other a co-reactant, etchant, by-product or radical that it may meet. Such reactions run where doses overlap, and are only analogues of those on a surface. The reaction was listed by rule, so the same pair may react faster in another way, and its molecules may never have been made. Each is taken as a monomer, though some, such as BH3 and many of Al's, dimerise. Formulas show which atoms are joined, and no multiple bonds.", "method": {"program": "PySCF 2.15.1, in Gaussian basis sets with density fitting. Elements beyond Kr have scalar-relativistic core potentials, and lighter ones no relativity.", "search": "The learned potential OrbMol-v2 searched each molecule's shapes, conformers and spins. It sought the path from random guesses with the bonds half made, and by drawing the free molecules together, and followed each saddle down on both sides. Isomers of one complex are taken to interconvert freely.", "structures": "The lowest few forms of each molecule and the lowest path's saddles were relaxed in ωB97X-D3(BJ), in def2-TZVP with def2-SVP on C and H. So were that path's intermediates, and the reactants' complex and the deepest one where the potential binds them by over 34 kJ/mol, in one whole spin. That functional also gave the harmonic vibrations (by finite differences), the dipoles, the Mayer bond orders and the Hirshfeld charges, whose free atoms are spherical, spin-restricted Hartree–Fock ones.", "energies": "Single points on those structures in def2-TZVPD, with no counterpoise correction. ωB97M-V is the main method, and each molecule has the spin that is lowest in it. Open shells are unrestricted, and so is a singlet saddle, pair's complex or molecule with a partly filled d shell, where ωB97X-D3(BJ) finds that lower. Those states were tested for stability only in that functional, from which the others start. The d⁰ molecules of Cr, Ru and Os were tested too, unless a doubt says otherwise, but are taken as open shells only where all four functionals prefer that by 8 kJ/mol or more, since exact exchange favours it. Other singlet molecules are restricted and untested. r²SCAN has no exact exchange, and usually puts barriers too low. Spin–orbit coupling is left out, but for the levels of free O, OH and halogen atoms, which are from separate first-order PBE0 runs in our DFT code.", "thermal_terms": "Ideal gases at 1 bar, of rigid rotors with unscaled harmonic vibrations, each in one conformer. The entropy of modes under about 100 cm⁻¹ is damped by Grimme's formula. All the methods share these terms.", "rates": "Transition-state theory from the free reactants over each saddle, with Eckart's tunnelling. That is in series with their meeting, as hard spheres 5 Å across, and with the products' parting, by detailed balance with such a meeting (or for a single product, with its falling apart at kT/h). They're forward rates, in the limit of high pressure, with any complex in a steady state. An error of 10 kJ/mol changes one eightfold at 300 °C. The shared entropies' error can be tenfold too, and isn't in the spread."}, "known_errors": ["Against measurements on small molecules, ωB97M-V missed three of our five marks. Its reaction enthalpies are off by 7 kJ/mol on average (8%) in 27 cases with no transition metal, which passed, and by 20 (24%) in 14 with one, which missed. Its 16 rates of abstraction are off threefold on average, which passed. Its 12 other rates are off twentyfold, and their changes between like cases by 106%, which missed. The worst are its only two of transition metals: Ti(NMe2)4 with NH3 is ten million times too slow, for no known reason, and Fe(CO)4 with H2, which changes spin, 20,000 times too fast. Its 20 activation energies are off by 7 kJ/mol (42%), which missed. In that order CCSD(T), which lacks that Ti case, is off by 6%, 16%, elevenfold, eightfold and 21%. Four more cases have no calculated rate. Nearly all the rates are of silanes and germanes, and none is of Mo, W, Ru, Rh or Ir, nor of an exchange between centres, a silylation, an addition to an oxo or a transfer of O.", "In 47 random cases with a rate, most of them small, a separate search from other random starts gave one over ten times higher in 1 (2%), by 300,000 times, and over ten times lower in 2.", "DFT refines only the potential's lowest saddle for a stage, unless that fails. "], "molecules": {"Ta((CH3)3CN)(N(CH3)2)3": {"spin": "singlet", "reacting_bonds": ["Ta–N 2.00 Å, order 1.06"], "charges_e": ["Ta +0.67"], "dipole_D": 1.52, "symmetry_number": 3}, "HI": {"spin": "singlet", "reacting_bonds": ["H–I 1.61 Å, order 0.99"], "dipole_D": 0.51, "symmetry_number": 1}, "Ta((CH3)3CN)(N(CH3)2)2I": {"spin": "singlet", "reacting_bonds": ["Ta–I 2.68 Å, order 1.00"], "charges_e": ["Ta +0.58"], "dipole_D": 3.26, "symmetry_number": 1}, "HN(CH3)2": {"spin": "singlet", "reacting_bonds": ["H–N 1.01 Å, order 0.98"], "dipole_D": 1.07, "symmetry_number": 1}}, "reaction_enthalpy_at_298_K_kJ_mol": {"ωB97M-V": -85.7, "PW6B95-D3(BJ)": -91.4, "PBE0-D3(BJ)": -94.0, "r²SCAN-D4": -89.5, "range": "8.3 kJ/mol, 9% of their mean size", "signs": "agree"}, "of_which_zero_point_kJ_mol": 17.7, "reaction_entropy_at_298_K_J_mol_K": 27.4, "ωB97M-V_reaction_free_energy_at_1_bar_kJ_mol": {"100 °C": -96.0, "200 °C": -98.6, "300 °C": -101.1, "400 °C": -103.3}, "paths": [{"whole_spin": "singlet", "tries": 88, "path": "The lowest found. A lower one may exist.", "stages": [{"no_barrier": "On the potential the free reactants can fall together into the products' complex with no barrier. ωB97X-D3(BJ) single points at 20 places on that approach, from +5 to -200 kJ/mol over those molecules in their lowest spins, show none over 4 kJ/mol, though one between two of them wouldn't show, and that functional and basis tend to bind more than ωB97M-V does."}], "lowest_complexes_found": [{"what": "the products' complex", "enthalpy_over_the_free_reactants_at_298_K_kJ_mol": {"ωB97M-V": -149.3, "PW6B95-D3(BJ)": -151.4, "PBE0-D3(BJ)": -152.5, "r²SCAN-D4": -144.8, "range": "7.7 kJ/mol, 5% of their mean size", "signs": "agree"}, "entropy_at_298_K_J_mol_K": -155.8, "parting": ["Ta–N 2.42 Å, order 0.34", "H–I 2.93 Å, order 0.00"], "forming": ["Ta–I 2.80 Å, order 0.87", "H–N 1.02 Å, order 0.94"], "charge_on_the_first_reactants_atoms_e": 0.15}]}], "rates": {"no_saddle": "The methods enter only by the reaction's free energy, so their agreement says nothing of the rate's error.", "°C": [100, 200, 300, 400], "log10_rate_constant_cm3_per_molecule_and_s": {"hard spheres": [-9.6, -9.6, -9.6, -9.5]}, "ωB97M-V_log10_chance_per_collision": [0.0, 0.0, 0.0, 0.0], "ωB97M-V_limited_at_300_°C_by": "the reactants' meeting, so this is only a ceiling, and the need to line up can make the real rate far lower"}, "run_times": ["search over shapes, conformers and spins, with the learned potential OrbMol-v2, 2 runs (34 to 42 atoms): 218 to 234 s each on 16 vCPUs (AMD EPYC).", "ωB97X-D3(BJ) relaxations and vibrations, and single points in four functionals, in PySCF (42 atoms): 6,239 s on 32 vCPUs (AMD EPYC).", "search over shapes, conformers and spins, with the learned potential OrbMol-v2, 2 runs (2 to 10 atoms): 7 to 25 s each on 4 vCPUs (AMD EPYC, Intel Xeon).", "ωB97X-D3(BJ) relaxations and vibrations, and single points in four functionals, in PySCF, 2 runs (2 to 10 atoms): 11 to 95 s each on 4 vCPUs (AMD EPYC).", "ωB97X-D3(BJ) relaxations and vibrations, and single points in four functionals, in PySCF (34 atoms): 5,845 s on 16 vCPUs (AMD EPYC).", "search for a reaction's path, with the learned potential OrbMol-v2 (44 atoms): 2,805 s on 16 vCPUs (Intel Xeon).", "ωB97X-D3(BJ) single points along a path, in PySCF (44 atoms): 1,882 s on 32 vCPUs (AMD EPYC).", "ωB97X-D3(BJ) relaxation of a complex, its vibrations, and single points in four functionals, in PySCF (44 atoms): 11,800 s on 32 vCPUs (AMD EPYC)."]}